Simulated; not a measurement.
{"series": "Wet etching by OH⁻, with 3 further water molecules: MF₃–NHM(OH)₃", "what_changes": "the element M", "about": "These values are gathered from the members' own records, and the series may have further members that aren't given here. A pair of members is compared in the methods that have both. The methods disagree on it if two put it in opposite orders, each by more than any stated margin, and it's otherwise too close to tell if one is within that margin. Signs are counted likewise. A percentage is null where the mean size is within the margin. Agreement between methods doesn't show that they're right.", "quantities": [{"quantity": "the free-energy barrier at 25 °C, in kJ/mol, as the largest rise from the separate reactants, their complex or an intermediate", "methods_and_checks": ["Each cluster is a free molecule, whose name gives the bond that breaks after a dash, or as atoms 1 and 2 of its SMILES, and one step's rate isn't a film's etch rate. The functionals' values are def2-TZVPD single points by PySCF 2.15.1, in SMD water unless another continuum is named, on B3LYP-D4's structures, which a learned potential proposed, and with B3LYP-D4's vibrations. Any CCSD(T) is Psi4 1.11's DLPNO, with MP2's correction to the basis limit and ωB97M-V's solvation. The separate reactants are the cluster alone, and the etchant with its waters, each at 1 mol/L but for water, which is pure. Every method's barrier is along the path whose top is the lowest found by ωB97M-V, though it may start from a minimum beside that path, and every method's highest free energy is on that same path, which needn't be the lowest by the other methods. These calculations missed their check against measurements. ωB97M-V's barriers are 13 kJ/mol (17%) off on average for molecules in water, and order 49 of 53 clearly different pairs rightly, but its differences are about as far off as the measured ones are large. Against films' etch rates it's 27 kJ/mol (30%) off for Si, Ge and their compounds, and 44 (54%) too low for metals' oxides. It orders only 24 of 35 clear pairs of films rightly, and wrongly makes nitride faster than silica in dilute HF, and Ge slower than Si in H₂O₂.", "Water's own path also runs in such a bath, so a barrier above water's doesn't mean that this etchant slows the step.", {"for": ["SnF₃–NHSn(OH)₃", "TiF₃–NHTi(OH)₃", "ZrF₃–NHZr(OH)₃", "HfF₃–NHHf(OH)₃"], "about": "A metal starts with at most four neighbours here, fewer than it has in many solids, and so may react far more easily than its film. Its levels include its uptake of water, which is taken to be fast, so they aren't like for like with a nonmetal's. It can take up only the case's own few waters, which it shares with any second metal, so it may still have too few."}], "members": [{"member": "SiF₃–NHSi(OH)₃", "note": "Associative.", "ωB97M-V": 65.8, "PBE0-D3(BJ)": 61.2, "r²SCAN-D4": 56.1, "LC-ωPBE-D3(BJ)": 61.3, "ωB97M-V in C-PCM": 65.1}, {"member": "GeF₃–NHGe(OH)₃", "note": "Associative.", "ωB97M-V": 44.5, "PBE0-D3(BJ)": 37.4, "r²SCAN-D4": 28.0, "LC-ωPBE-D3(BJ)": 41.7, "ωB97M-V in C-PCM": 43.0}, {"member": "SnF₃–NHSn(OH)₃", "note": "Hydrolysis. Its record lists a doubt.", "ωB97M-V": 91.6, "PBE0-D3(BJ)": 87.4, "r²SCAN-D4": 96.8, "LC-ωPBE-D3(BJ)": 96.7, "ωB97M-V in C-PCM": 92.0}, {"member": "TiF₃–NHTi(OH)₃", "note": "Hydrolysis. Its record lists a doubt.", "ωB97M-V": 26.7, "PBE0-D3(BJ)": 17.8, "r²SCAN-D4": 23.4, "LC-ωPBE-D3(BJ)": 25.9, "ωB97M-V in C-PCM": 25.5}, {"member": "ZrF₃–NHZr(OH)₃", "note": "Hydrolysis.", "ωB97M-V": 81.9, "PBE0-D3(BJ)": 67.7, "r²SCAN-D4": 72.8, "LC-ωPBE-D3(BJ)": 84.7, "ωB97M-V in C-PCM": 102.1}, {"member": "HfF₃–NHHf(OH)₃", "note": "Hydrolysis.", "ωB97M-V": 85.2, "PBE0-D3(BJ)": 79.9, "r²SCAN-D4": 78.7, "LC-ωPBE-D3(BJ)": 90.7, "ωB97M-V in C-PCM": 101.9}], "agreement": {"margin": 4.0, "all methods": {"on_each_member's_sign": {"agree": 6, "disagree": 0}, "on_each_pair's_order": {"agree": 12, "disagree": 2, "too_close_to_tell": 1}}, "PBE0-D3(BJ) against ωB97M-V": {"on_each_member's_sign": {"agree": 6, "disagree": 0}, "on_each_pair's_order": {"agree": 14, "disagree": 0, "too_close_to_tell": 1}, "mean_difference": -7.38, "mean_absolute_difference_as_percent_of_the_mean_size": 11.2, "mean_absolute_difference_in_changes_between_members_as_percent_of_their_mean_size": 14.0}, "r²SCAN-D4 against ωB97M-V": {"on_each_member's_sign": {"agree": 6, "disagree": 0}, "on_each_pair's_order": {"agree": 14, "disagree": 0, "too_close_to_tell": 1}, "mean_difference": -6.65, "mean_absolute_difference_as_percent_of_the_mean_size": 12.7, "mean_absolute_difference_in_changes_between_members_as_percent_of_their_mean_size": 28.2}, "LC-ωPBE-D3(BJ) against ωB97M-V": {"on_each_member's_sign": {"agree": 6, "disagree": 0}, "on_each_pair's_order": {"agree": 14, "disagree": 0, "too_close_to_tell": 1}, "mean_difference": 0.883, "mean_absolute_difference_as_percent_of_the_mean_size": 5.4, "mean_absolute_difference_in_changes_between_members_as_percent_of_their_mean_size": 16.7}, "ωB97M-V in C-PCM against ωB97M-V": {"on_each_member's_sign": {"agree": 6, "disagree": 0}, "on_each_pair's_order": {"agree": 12, "disagree": 2, "too_close_to_tell": 1}, "mean_difference": 5.65, "mean_absolute_difference_as_percent_of_the_mean_size": 10.3, "mean_absolute_difference_in_changes_between_members_as_percent_of_their_mean_size": 35.3}}}, {"quantity": "the path's highest free energy above the separate reactants at 25 °C, in kJ/mol", "methods_and_checks": ["Each cluster is a free molecule, whose name gives the bond that breaks after a dash, or as atoms 1 and 2 of its SMILES, and one step's rate isn't a film's etch rate. The functionals' values are def2-TZVPD single points by PySCF 2.15.1, in SMD water unless another continuum is named, on B3LYP-D4's structures, which a learned potential proposed, and with B3LYP-D4's vibrations. Any CCSD(T) is Psi4 1.11's DLPNO, with MP2's correction to the basis limit and ωB97M-V's solvation. The separate reactants are the cluster alone, and the etchant with its waters, each at 1 mol/L but for water, which is pure. Every method's barrier is along the path whose top is the lowest found by ωB97M-V, though it may start from a minimum beside that path, and every method's highest free energy is on that same path, which needn't be the lowest by the other methods. These calculations missed their check against measurements. ωB97M-V's barriers are 13 kJ/mol (17%) off on average for molecules in water, and order 49 of 53 clearly different pairs rightly, but its differences are about as far off as the measured ones are large. Against films' etch rates it's 27 kJ/mol (30%) off for Si, Ge and their compounds, and 44 (54%) too low for metals' oxides. It orders only 24 of 35 clear pairs of films rightly, and wrongly makes nitride faster than silica in dilute HF, and Ge slower than Si in H₂O₂.", "Water's own path also runs in such a bath, so a barrier above water's doesn't mean that this etchant slows the step.", {"for": ["SnF₃–NHSn(OH)₃", "TiF₃–NHTi(OH)₃", "ZrF₃–NHZr(OH)₃", "HfF₃–NHHf(OH)₃"], "about": "A metal starts with at most four neighbours here, fewer than it has in many solids, and so may react far more easily than its film. Its levels include its uptake of water, which is taken to be fast, so they aren't like for like with a nonmetal's. It can take up only the case's own few waters, which it shares with any second metal, so it may still have too few."}], "members": [{"member": "SiF₃–NHSi(OH)₃", "ωB97M-V": -6.7, "PBE0-D3(BJ)": -5.2, "r²SCAN-D4": -10.4, "LC-ωPBE-D3(BJ)": -1.2, "ωB97M-V in C-PCM": -10.0}, {"member": "GeF₃–NHGe(OH)₃", "ωB97M-V": -3.1, "PBE0-D3(BJ)": -2.1, "r²SCAN-D4": -8.1, "LC-ωPBE-D3(BJ)": 5.6, "ωB97M-V in C-PCM": -14.2}, {"member": "SnF₃–NHSn(OH)₃", "ωB97M-V": -159.7, "PBE0-D3(BJ)": -143.5, "r²SCAN-D4": -168.7, "LC-ωPBE-D3(BJ)": -148.0, "ωB97M-V in C-PCM": -188.2}, {"member": "TiF₃–NHTi(OH)₃", "ωB97M-V": -120.8, "PBE0-D3(BJ)": -102.1, "r²SCAN-D4": -115.7, "LC-ωPBE-D3(BJ)": -112.6, "ωB97M-V in C-PCM": -131.7}, {"member": "ZrF₃–NHZr(OH)₃", "ωB97M-V": -147.9, "PBE0-D3(BJ)": -126.8, "r²SCAN-D4": -143.4, "LC-ωPBE-D3(BJ)": -141.3, "ωB97M-V in C-PCM": -193.8}, {"member": "HfF₃–NHHf(OH)₃", "ωB97M-V": -175.4, "PBE0-D3(BJ)": -144.9, "r²SCAN-D4": -167.1, "LC-ωPBE-D3(BJ)": -166.5, "ωB97M-V in C-PCM": -228.8}], "agreement": {"margin": 4.0, "all methods": {"on_each_member's_sign": {"agree": 4, "disagree": 1, "too_close_to_tell": 1}, "on_each_pair's_order": {"agree": 12, "disagree": 2, "too_close_to_tell": 1}}, "PBE0-D3(BJ) against ωB97M-V": {"on_each_member's_sign": {"agree": 5, "disagree": 0, "too_close_to_tell": 1}, "on_each_pair's_order": {"agree": 13, "disagree": 0, "too_close_to_tell": 2}, "mean_difference": 14.8, "mean_absolute_difference_as_percent_of_the_mean_size": 14.5, "mean_absolute_difference_in_changes_between_members_as_percent_of_their_mean_size": 15.5}, "r²SCAN-D4 against ωB97M-V": {"on_each_member's_sign": {"agree": 5, "disagree": 0, "too_close_to_tell": 1}, "on_each_pair's_order": {"agree": 13, "disagree": 0, "too_close_to_tell": 2}, "mean_difference": 0.0333, "mean_absolute_difference_as_percent_of_the_mean_size": 5.8, "mean_absolute_difference_in_changes_between_members_as_percent_of_their_mean_size": 9.3}, "LC-ωPBE-D3(BJ) against ωB97M-V": {"on_each_member's_sign": {"agree": 4, "disagree": 0, "too_close_to_tell": 2}, "on_each_pair's_order": {"agree": 14, "disagree": 0, "too_close_to_tell": 1}, "mean_difference": 8.27, "mean_absolute_difference_as_percent_of_the_mean_size": 8.1, "mean_absolute_difference_in_changes_between_members_as_percent_of_their_mean_size": 2.8}, "ωB97M-V in C-PCM against ωB97M-V": {"on_each_member's_sign": {"agree": 5, "disagree": 0, "too_close_to_tell": 1}, "on_each_pair's_order": {"agree": 13, "disagree": 1, "too_close_to_tell": 1}, "mean_difference": -25.5, "mean_absolute_difference_as_percent_of_the_mean_size": 25.0, "mean_absolute_difference_in_changes_between_members_as_percent_of_their_mean_size": 27.7}}}]}